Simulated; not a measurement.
{"property": "energy of a planar fault in a random alloy", "host": "Au", "host_structure": "fcc", "alloy": "Au(1−x)Sn(x) at x = 0.083", "fault": "midpoint of the slip by 1/6[1 1 -2] on (1 1 1)", "series": ["The midpoint of the slip by 1/6[1 1 -2] on (1 1 1) in fcc Au(1−x)Sn(x)", "The midpoint of the slip by 1/6[1 1 -2] on (1 1 1) in fcc Au with a guest on a twelfth of the sites of Au"], "definition": "The energy is the excess over the same cell before it slips, for each unit of area. The midpoint lies at or near the top of the slip's barrier. It's the mean over six planes, each slipped in turn, with no atoms changing places, and so with no segregation. The alloy is taken as random, in the host's structure, and needn't be stable so.", "method": "r²SCAN, with plane waves and PAW, in a leaning periodic cell of 72 atoms with no vacuum, and one fault in its 14 Å. The cell is a special quasirandom one of our own making, with as many guests in each plane, annealed so that their pairs, and the changes in those on slipping, are near a random alloy's. Its volume and atoms were relaxed. After each slip the atoms and the cell's height relaxed again, with each atomic plane's centre held sideways. The plane waves faded out smoothly about a cutoff of 420 eV, with Gaussian smearing of 0.2 eV, and energies are taken to zero width. It was relaxed on 3×3×2 k-points, and its energy is on 5×5×4. The DFT code's search for lower electronic states ran on each final structure, on the coarser mesh, and included magnetic ones. PBEsol and RPBE repeated every slip as single points on r²SCAN's structures, at 330 and 330 eV. The structures were scaled by 0.990 for PBEsol and 1.018 for RPBE, which brings the pure host to that functional's own volume. There is no spin–orbit coupling, and no vibration or temperature. r²SCAN took 3 such cells, from different seeds, and the energy is their mean. The other methods took the first alone, and add r²SCAN's change from that to the mean. The details below are the first's.", "known_errors": "The energy of slip hasn't been checked against measurements. Denser k-meshes moved three metallic alloys' energies by about 2 mJ/m² or less, which is up to a third of a small one. Six pure metals in this short cell were within 3 mJ/m² of their own records, which is 16% for Ag. Dilute cells from different seeds can be alike, and then understate the error. ", "fault_energy_mJ_per_m2": {"r2SCAN": 43.8, "PBEsol": 56.2, "RPBE": 36.9}, "agreement": "The methods agree on the sign. They span 19.3, or 42% of their mean size.", "by_cell_r2SCAN_mJ_per_m2": [43.5, 44.4, 43.5], "by_slip_mJ_per_m2": {"r2SCAN": [50.1, 32.2, 49.2, 45.2, 45.7, 38.5], "PBEsol": [64.6, 41.4, 62.5, 56.8, 59.2, 50.6], "RPBE": [45.0, 24.4, 40.5, 38.3, 39.2, 32.4]}, "standard_deviation_of_single_slips_r2SCAN_mJ_per_m2": 6.9, "at_the_fault_r2SCAN": {"on_the_coarser_mesh_mJ_per_m2": 44.9, "expansion_along_the_normal_ang": 0.09, "bonds_across_a_plane": {"Au–Au": {"count": 22.3, "mean_ang": 2.93}, "Au–Sn": {"count": 4.2, "mean_ang": 2.941}, "Sn–Sn": {"count": 0.2, "mean_ang": 3.083}}}, "before_the_slip_r2SCAN": {"a_ang": 4.16, "a_over_the_host's": 1.0086, "bonds_in_the_cell": {"Au–Au": {"count": 362.0, "mean_ang": 2.937}, "Au–Sn": {"count": 68.0, "mean_ang": 2.964}, "Sn–Sn": {"count": 2.0, "mean_ang": 3.144}}, "mean_bader_charges_e": {"Au": -0.08, "Sn": 0.83}, "cell_ang": [[8.825, -5.095, 0.0], [0.0, 10.19, 0.0], [0.0, 0.0, 14.411]], "atoms_ang": ["Au 1.448 0.833 1.218", "Au 2.930 3.406 1.207", "Sn 4.419 0.857 1.205", "Au 5.925 3.417 1.187", "Au 7.371 0.852 1.219", "Au 0.012 8.482 1.204", "Au 1.469 5.935 1.191", "Au 2.937 -1.712 1.187", "Au 4.427 5.946 1.189", "Au 5.908 -1.712 1.185", "Au 7.373 -4.247 1.197", "Au -0.002 3.386 1.200", "Au 2.921 1.681 3.616", "Au 4.435 4.239 3.568", "Au 5.903 1.715 3.623", "Au 7.375 4.243 3.585", "Au 0.006 6.776 3.583", "Au 1.452 -0.875 3.614", "Au 2.923 6.753 3.561", "Sn 4.411 -0.968 3.775", "Au 5.923 -3.423 3.571", "Au 7.370 -0.865 3.606", "Au 0.007 1.684 3.601", "Au 1.450 4.219 3.581", "Au -0.004 0.001 5.992", "Au 1.429 2.532 6.004", "Au 2.912 0.025 6.054", "Au 4.410 2.546 5.989", "Au 5.900 0.009 6.044", "Au 7.383 2.547 5.969", "Au -0.027 5.093 5.990", "Au 1.461 7.666 6.006", "Sn 2.922 5.089 5.976", "Au 4.414 -2.580 6.097", "Au 5.917 5.103 5.968", "Au 7.344 -2.556 6.004", "Au 1.412 0.832 8.406", "Au 2.905 3.355 8.396", "Au 4.385 0.831 8.411", "Sn 5.899 3.381 8.397", "Au 7.388 0.841 8.399", "Au 0.012 8.494 8.403", "Au 1.479 5.971 8.394", "Au 2.923 -1.670 8.440", "Au 4.422 5.995 8.438", "Au 5.887 -1.669 8.429", "Au 7.336 -4.231 8.410", "Au -0.038 3.387 8.388", "Au 2.905 1.632 10.787", "Au 4.425 4.328 10.748", "Au 5.901 1.678 10.777", "Au 7.377 4.265 10.826", "Au -0.003 6.809 10.818", "Au 1.446 -0.868 10.815", "Au 2.944 6.836 10.829", "Au 4.407 -0.854 10.815", "Au 5.906 -3.353 10.830", "Au 7.340 -0.846 10.817", "Au -0.013 1.683 10.812", "Sn 1.445 4.257 10.788", "Au 0.012 0.002 13.227", "Au 1.455 2.525 13.226", "Au 2.926 -0.020 13.200", "Sn 4.435 2.661 13.051", "Au 5.900 -0.006 13.200", "Au 7.389 2.557 13.204", "Au -0.015 5.100 13.246", "Au 1.465 7.650 13.224", "Au 2.924 5.137 13.231", "Au 4.420 -2.542 13.208", "Au 5.920 5.145 13.215", "Au 7.367 -2.542 13.218"]}, "run_times": ["r²SCAN relaxation of the perfect crystal, in the DFT code (1 atoms): 12 s on 8 vCPUs (AMD EPYC).", "r²SCAN relaxation and single point of the perfect alloy, in the DFT code, 3 runs (72 atoms): 1,211 to 1,550 s each on 16 vCPUs (AMD EPYC 9755).", "r²SCAN relaxation and single point of the alloy, slipped on one plane, in the DFT code, 18 runs (72 atoms): 710 to 2,792 s each on 16 vCPUs (AMD EPYC, AMD EPYC 9755, Intel Xeon).", "PBEsol search for the perfect crystal's volume, in the DFT code (1 atoms): 5 s on 8 vCPUs (AMD EPYC).", "PBEsol single points on r²SCAN's structures, in the DFT code, 7 runs (72 atoms): 136 to 553 s each on 16 vCPUs (AMD EPYC, AMD EPYC 9755, AMD EPYC 9R45, Intel Xeon).", "RPBE search for the perfect crystal's volume, in the DFT code (1 atoms): 5 s on 8 vCPUs (AMD EPYC).", "RPBE single points on r²SCAN's structures, in the DFT code, 7 runs (72 atoms): 145 to 420 s each on 16 vCPUs (AMD EPYC, AMD EPYC 9755, AMD EPYC 9R45, Intel Xeon)."]}